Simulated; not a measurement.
{"formula": "Sr2LaSb2", "space_group": "P-3m1", "property": "plasma frequency and Fermi velocity", "method": {"name": "r²SCAN+rVV10", "program": "The DFT code and BoltzTraP2 26.3.1", "known_error": "In our tests on 28 metals, its plasma frequencies missed the measured ones by 13% in the median and were mostly too high, most of all in the magnets Fe and FeSn, at 1.7 and 2.6 times the measured."}, "notes": ["BoltzTraP2 interpolated the bands from 147 irreducible k-points. The sums over the Fermi surface are at 300 K, without spin–orbit coupling. The plasma frequency is Drude's, unscreened. All electrons are taken to have one mean free path λ, which isn't calculated. Correlations that make electrons heavier are left out.", "These are the figures of the magnetic order that is given, and can change much with that order."], "caution": "The crystal's structure or ground state is in some doubt; see the notes after the results.", "structure": {"cell": {"a": 5.078, "c": 8.366}, "sites": [["La", "1a", 0, 0, 0], ["Sr", "2d", "1/3", "2/3", 0.3614], ["Sb", "2d", "1/3", "2/3", 0.7956]], "relaxed_in": "r²SCAN+rVV10", "starting_structure": "a guess, made by putting other elements into a known structure and scaling its cell"}, "values": {"plasma_frequency_eV": 1.8, "rms_fermi_velocity_1e5_m_per_s": 3.25, "resistivity_times_mean_free_path_1e-16_ohm_m2": 51.7, "lowest_plasma_frequency_eV": 1.54, "highest_plasma_frequency_eV": 1.91, "resistivity_times_mean_free_path_along_best_axis_1e-16_ohm_m2": 46.7, "resistivity_times_mean_free_path_along_worst_axis_1e-16_ohm_m2": 65.6, "spin_polarisation_of_current_percent": 5}, "ground_state": {"method": "r²SCAN+rVV10", "program": "dft", "energy_above_hull_meV_per_atom": 161, "magnetic_order": "ferromagnetic", "kind_of_order_is_decided_in_this_method": false}, "notes_on_the_results": {"notes": ["The plasma frequency is 1.91 eV in the ab plane and 1.54 along c, with a root mean square of 1.80.", "The resistivity times λ is 46.7 × 10⁻¹⁶ Ω m² in the ab plane and 65.6 along c, with a harmonic mean of 51.7.", "The mean plasma frequency is 1.30 eV for the majority spin and 1.24 eV for the minority spin, which add in squares. In these sums the two spins have 0.18 and 0.26 states per eV and atom, with root-mean-square velocities of 3.72 and 2.89 × 10⁵ m/s. With one relaxation time, the current's spin polarisation is 5%, in favour of the majority spin.", "The remaining notes are on the crystal's structure and ground state.", "DFT often gives a metal weak moments that the real one lacks, so this one's may not be real."]}, "run_times": {"this_property": ["r²SCAN+rVV10 single point with band energies, 3 runs (5 atoms, 576 k-points, spin-polarised): from 9 s (bands at 54 k-points) to 21 s (bands at 320 k-points) on 16 vCPUs (AMD EPYC), summing to 40 s.", "BoltzTraP2, band interpolation and Boltzmann transport, 2 runs (5 atoms, 5 bands): 3 s (54 irreducible k-points) and 3 s (147 irreducible k-points) on 4 vCPUs (AMD EPYC).", "Together these used 11 vCPU-minutes."]}}